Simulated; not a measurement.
{"formula": "Sr4Rh7P6", "space_group": "Im-3m", "property": "Bader charges", "method": {"name": "r²SCAN, with Bader's analysis of the density", "program": "our DFT code", "known_error": "In our tests on over 100 crystals, our DFT code's and VASP's mean charges of an element differed by 0.01 e in the median, and by about 0.3 e at most, in perchlorates, where our DFT code's match a calculation with all the electrons."}, "notes": ["Sites are numbered by element in the order of the structure's list, and are given only where an element's atoms differ by 0.05 e or more.", "A Bader charge is not an oxidation state: in a salt it's usually smaller, and in an alloy it also counts how the atoms share the space.", "Our own script averages the atoms' charges, and gives any maximum of the density on a bond between two like atoms of a non-metal or metalloid to those atoms.", "Electrons between the atoms, as in an electride, count as an atom's unless the density has a maximum there.", "The remaining notes are on the crystal's structure and ground state.", "r²SCAN can give a metal moments that are too large, or that the real one lacks, and can choose the wrong order."], "caution": "The crystal's structure or ground state is in some doubt; see the notes after the results.", "values": {"mean_charges_e": {"Sr": 1.36, "Rh": -0.3, "P": -0.56}, "charges_of_unlike_sites_e": {"Rh1": -0.05, "Rh2": -0.34}, "mean_basin_volumes_Å3": {"Sr": 15.7, "Rh": 18.2, "P": 18.6}}, "structure": {"cell": {"a": 8.451}, "sites": [["Sr", "8c", 0.25, 0.25, 0.25], ["Rh", "2a", 0, 0, 0], ["Rh", "12d", 0.25, 0, 0.5], ["P", "12e", 0.3489, 0, 0]], "relaxed_in": "r²SCAN", "starting_structure": "a guess, made by putting other elements into a known structure and scaling its cell"}, "ground_state": {"method": "r²SCAN", "program": "our DFT code", "energy_above_hull_meV_per_atom": 238, "magnetic_order": "antiferromagnetic"}, "notes_on_the_results": {"notes": ["The remaining notes are on the crystal's structure and ground state.", "A non-collinear magnetic order, of which none was calculated, is likely to be lower.", "The ground state leaves out spin–orbit coupling, which is strong on Rh, and can change or remove the moments, and with them the order and any gap."]}, "run_times": {"this_property": ["Our DFT code, r²SCAN single point with Bader charges (34 atoms, 256 k-points, spin-polarised): 2.7 min on 16 vCPUs (AMD EPYC)."]}}